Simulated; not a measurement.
{"film": "amorphous In–Ga oxide (In:Ga = 1:5)", "defect": "an oxygen vacancy", "series": "Oxygen vacancies in amorphous In–Ga oxide (In:Ga = 1:5), from site to site", "method": "Plane-wave PAW DFT in our DFT code, at the one k-point (¼, ¼, ¼) and at the film's own fixed lattice. r²SCAN found the structures, with the middle of a smooth cutoff at 330 eV in the searches and then at 540 eV. HSE06, DD-PBE0 and HISS are single points at those structures, at 510 eV. DD-PBE0 has 1/ε∞ = 0.298 of exact exchange, by the film's calculated ε∞, and HISS is a double range-separated hybrid. An even number of electrons was relaxed without spin, and then tested for a lower magnetic state in r²SCAN, but in the hybrids only at saddles with a narrow gap. \"HSE06, relaxed\" is no single point, but has each structure converged again in HSE06. At each charge DFT relaxed starting structures about the site, and for a full shell that stayed there a learned potential proposed more. The lowest form at the site was taken, which needn't be the lowest in the cell. Where hops were searched, it then settled, step by step, into any lower minimum that it reaches with its electrons kept, either over less than 0.2 eV or, if that minimum is no hop away, by a way no higher than its lowest hop. Values are for the settled form unless they say otherwise. A vacancy lies at that O site of the perfect film which is left over when all O are matched to those by the least movement, so it can move while trapped electrons stay on some of the same metals. An ionised one often settles at another site, and its main level then includes that move. Annealing, which wasn't done, would let an ionised one find lower sites and the glass close up further about it, and so raise its levels. A hop moves an O or H by over 1.5 Å to another site, or changes what an H is bonded to. It keeps any trapped electrons at every minimum and saddle on its way, and in r²SCAN has a barrier back of at least 0.15 eV. Its barrier is r²SCAN's highest saddle over the start, with no zero-point energy or correction for images. Where it has several, those within 0.1 eV of that one were tested too, and some lower ones, as where its prefactor is large. Its rate adds the waiting time over any of them that lengthens the wait by a quarter or more in some method. An untested one may still be the slowest. A rate is along that one way, and counts no time in any minimum but the start. A hop's end may fall further. A single hop may be undone, so these aren't the activation energies of diffusion. Climbing-image nudged elastic bands (NEBs) ran towards the likeliest neighbouring minima. A saddle was sought at each hump, and any that converged was relaxed down both sides, until saddles, or NEBs with no hump, joined the two ends, or a few rounds had run. The lowest hops found are given, with each sort of end in turn. Rates are from harmonic transition-state theory with quantum modes and no thermal expansion, times Skodje and Truhlar's tunnelling factor for a parabolic barrier. A prefactor is one saddle's rate divided by exp(−barrier/kT), so it includes the zero-point energy, which the barrier leaves out. Every method's rate has r²SCAN's prefactor, in which any other mode within 15 cm⁻¹ of zero counts as 15. The modes are the whole cell's, at the lower cutoff. Structures and charges are r²SCAN's. In, Ga and Zn count as bonded to O within 2.65, 2.35 and 2.5 Å, and to H within 2.45, 2.2 and 2.25. A bond to O is broken or made if it passes that by 0.15 Å on both sides. Coordinates are in Å from the O, the vacant site, the H or the middle of two H.", "film's_making": "The film is modelled by 8 cubic, periodic and stoichiometric cells of 180 atoms, with no surface and no hydrogen of their own. A learned potential cooled each from a melt, at 10 K/ps from 1,900 to 700 K, at no pressure. r²SCAN relaxed the cells to zero pressure, though a cube keeps a shear stress of about 1 GPa, and aged them: it put a vacancy (neutral, and +2) or a proton at each O, or a hydride beside each metal atom, relaxed, undid that and relaxed again, and kept any form that was over 0.04 eV lower with no O–O or metal–metal bond. A wider search can still find lower ones. A sputtered or ALD film isn't made so, and its structure may differ.", "known_errors": "At 34 sites r²SCAN's search was repeated with twice the effort and another seed. Of their 50 lowest barriers, 37 stayed within 0.05 eV. The rest moved by a median of 24%, and three several-fold, mostly as the defect began in another form. At the full cutoff and with opposite finite differences, 12 hops' r²SCAN prefactors moved by 0.08 of a decade (root mean square; 20%), but the harmonic approximation itself wasn't tested. Converged again in cells eight times as large, in r²SCAN at the lower cutoff, 61 barriers moved by 0.10 eV (root mean square; 12% of their mean), and most where the defect rearranges the film widely. Nine more had saddles whose filled level lay over r²SCAN's conduction edge or within 0.3 eV of it, and at least four of those ionised. Even with their electrons kept at the defect, the nine fell by 25% on average (17% in HSE06 at those structures), and two by over 75%. At the same structures, 31 r²SCAN barriers differed in VASP by 0.05 eV (root mean square; 6%). Against the RPA at the same structures, 36 barriers of defects with H were on average 12% lower in r²SCAN, and 7 to 8% in HSE06 and DD-PBE0, while HISS's scattered by 12%. For 24 of bare vacancies, the root mean square difference was 5% in HSE06 and DD-PBE0, 10% in r²SCAN and 14% in HISS. ", "lab_check": "We found no measured barrier or rate that is known to be this defect's, so these values are unchecked. Models of films' anneals and transistors' drift that were built on like calculations have missed their tests against measurements.", "cell": {"atoms": "In12 Ga60 O108", "side_Å": 12.97, "film's_density_g/cm³": 5.5}, "site": "cell 1, site 114 (Ga3), an O that was chosen at random, apart from its cell's others", "charges": [{"charge": "+2", "start": {"vacant_O_site_in_the_perfect_film": {"its_metals_(and_how_many_O_each_has)": "Ga at 1.84 Å (4 O), Ga at 1.90 Å (5 O), Ga at 1.98 Å (6 O)", "Bader_charge_e": -1.32, "electron's_potential_energy_over_the_mean_at_O_eV": 0.18}}, "search": "13 relaxations at neighbouring places, 66 NEBs and 77 saddles, after pooling with another search in this cell", "hops": [{"hop": "the vacancy moves", "saddles_on_the_way": 5, "at_the_highest": "a rearrangement on the way", "film's_change": {"furthest_move": "O by 1.58 Å", "move_over_0.5_Å": "9 O and 1 Ga", "bonds_broken": "2 In–O and 5 Ga–O", "bonds_made": "1 In–O and 6 Ga–O"}, "saddle": {"its_unstable_mode_moves_most": "O", "moving_O's_metals": "Ga at 1.93 Å (5 O), Ga at 1.95 Å (5 O), In at 2.46 Å (5 O)", "atoms_within_3.5_Å_of_the_moving_O_xyz": "O 0.00 0.00 0.00; Ga -0.23 1.05 -1.60; Ga 1.65 0.93 0.48; In -0.71 0.82 2.21; O 0.90 2.29 -0.71; Ga -0.50 -2.01 -1.53; O -0.34 -0.54 -2.65; O 2.60 -0.88 0.19; O -0.74 -1.26 2.48; O 1.26 1.45 2.27; O -1.85 2.11 1.12; O -1.12 -2.91 0.00; O -2.83 0.02 -1.31; Ga -1.97 -2.32 1.51; O -1.60 2.30 -2.01", "imaginary_wavenumber_cm⁻¹": 88}, "end": {"metals_about_the_emptied_site": "Ga3"}, "end_over_the_start_eV": {"r²SCAN": 0.6, "HSE06": 0.57, "DD-PBE0": 0.57, "HISS": 0.52, "HSE06, relaxed": 0.57}, "barrier_eV": {"r²SCAN": 0.77, "HSE06": 0.79, "DD-PBE0": 0.8, "HISS": 0.82, "HSE06, relaxed": 0.79}, "barrier's_range_across_methods": {"eV": 0.04, "percent_of_their_mean": 6}, "zero-point_change_eV": -0.02, "other_saddles_that_slow_it": [{"over_r²SCAN's_highest_eV": {"r²SCAN": -0.06, "HSE06": -0.12, "DD-PBE0": -0.15, "HISS": -0.24}, "imaginary_wavenumber_cm⁻¹": 94, "zero-point_change_eV": 0.0, "prefactor_THz": {"100 °C": 8.5, "250 °C": 9.3, "400 °C": 9.6}}], "rates": {"100 °C": {"prefactor_THz": 9.3, "log10_of_the_rate_per_second": {"r²SCAN": 2.4, "HSE06": 2.3, "DD-PBE0": 2.1, "HISS": 1.9, "HSE06, relaxed": 2.2}, "range_in_decades": 0.5}, "250 °C": {"prefactor_THz": 8.9, "log10_of_the_rate_per_second": {"r²SCAN": 5.4, "HSE06": 5.3, "DD-PBE0": 5.2, "HISS": 5.1, "HSE06, relaxed": 5.3}, "range_in_decades": 0.3}, "400 °C": {"prefactor_THz": 8.8, "log10_of_the_rate_per_second": {"r²SCAN": 7.0, "HSE06": 7.0, "DD-PBE0": 6.9, "HISS": 6.8, "HSE06, relaxed": 7.0}, "range_in_decades": 0.2}}, "notes": ["Its rates count the other saddle given too, while the barrier and the prefactor beside them are those of r²SCAN's highest alone. A height over it is from single points at both saddles, as the search left them, with spin tested only at a narrow gap. Relaxed HSE06 takes HSE06's."]}, {"hop": "the vacancy moves", "saddles_on_the_way": 3, "film's_change": {"furthest_move": "O by 1.95 Å", "move_over_0.5_Å": "6 O, 2 Ga and 2 In", "bonds_broken": "3 In–O and 3 Ga–O", "bonds_made": "1 In–O and 6 Ga–O"}, "saddle": {"its_unstable_mode_moves_most": "O", "moving_O's_metals": "Ga at 1.81 Å (5 O), Ga at 1.84 Å (5 O)", "atoms_within_3.5_Å_of_the_moving_O_xyz": "O 0.00 0.00 0.00; Ga -1.31 -0.66 -1.06; Ga 0.60 1.62 -0.63; Ga -0.32 1.15 2.19; O 0.84 2.17 1.20; O -0.63 1.18 -2.29; O -1.78 -1.96 0.26; O -0.15 -0.66 2.62; Ga -0.64 -2.14 1.71; O -2.79 0.45 -0.76; O 2.30 1.41 -1.37; Ga -2.13 2.09 -1.32; O -0.76 3.25 -0.80; O 3.05 -1.68 -0.19", "imaginary_wavenumber_cm⁻¹": 100}, "end": {"metals_about_the_emptied_site": "InGa2"}, "end_over_the_start_eV": {"r²SCAN": 0.88, "HSE06": 0.92, "DD-PBE0": 0.94, "HISS": 1.04, "HSE06, relaxed": 0.85}, "barrier_eV": {"r²SCAN": 1.05, "HSE06": 1.1, "DD-PBE0": 1.13, "HISS": 1.22, "HSE06, relaxed": 1.1}, "barrier's_range_across_methods": {"eV": 0.17, "percent_of_their_mean": 15}, "zero-point_change_eV": -0.05, "rates": {"100 °C": {"prefactor_THz": 100.0, "log10_of_the_rate_per_second": {"r²SCAN": -0.1, "HSE06": -0.9, "DD-PBE0": -1.3, "HISS": -2.5, "HSE06, relaxed": -0.8}, "range_in_decades": 2.3}, "250 °C": {"prefactor_THz": 89.0, "log10_of_the_rate_per_second": {"r²SCAN": 3.9, "HSE06": 3.3, "DD-PBE0": 3.0, "HISS": 2.2, "HSE06, relaxed": 3.4}, "range_in_decades": 1.7}, "400 °C": {"prefactor_THz": 85.0, "log10_of_the_rate_per_second": {"r²SCAN": 6.1, "HSE06": 5.7, "DD-PBE0": 5.4, "HISS": 4.8, "HSE06, relaxed": 5.7}, "range_in_decades": 1.3}}}, {"hop": "the vacancy moves", "saddles_on_the_way": 4, "film's_change": {"furthest_move": "O by 2.23 Å", "move_over_0.5_Å": "8 O, 3 Ga and 1 In", "bonds_broken": "2 In–O and 5 Ga–O", "bonds_made": "2 In–O and 6 Ga–O"}, "saddle": {"its_unstable_mode_moves_most": "O", "moving_O's_metals": "Ga at 1.81 Å (4 O), Ga at 1.82 Å (5 O), Ga at 1.94 Å (5 O)", "atoms_within_3.5_Å_of_the_moving_O_xyz": "O 0.00 0.00 0.00; Ga 1.75 -0.32 0.33; Ga -1.48 0.98 -0.40; Ga -0.62 -1.79 -0.41; O -2.26 -0.77 -0.36; O 1.25 -2.08 -0.03; O -0.49 2.57 -0.53; O 1.73 0.88 1.92; Ga 0.30 0.20 2.97; O 3.15 0.01 -0.74; O -2.64 1.84 0.82; O -1.21 -3.02 0.90; O 2.13 2.67 -0.37", "imaginary_wavenumber_cm⁻¹": 129}, "end": {"metals_about_the_emptied_site": "Ga3"}, "end_over_the_start_eV": {"r²SCAN": 0.85, "HSE06": 0.86, "DD-PBE0": 0.84, "HISS": 0.82, "HSE06, relaxed": 0.85}, "barrier_eV": {"r²SCAN": 1.4, "HSE06": 1.39, "DD-PBE0": 1.37, "HISS": 1.37, "HSE06, relaxed": 1.39}, "barrier's_range_across_methods": {"eV": 0.03, "percent_of_their_mean": 2}, "zero-point_change_eV": 0.0, "rates": {"100 °C": {"prefactor_THz": 37.0, "log10_of_the_rate_per_second": {"r²SCAN": -5.3, "HSE06": -5.1, "DD-PBE0": -4.9, "HISS": -4.9, "HSE06, relaxed": -5.2}, "range_in_decades": 0.5}, "250 °C": {"prefactor_THz": 43.0, "log10_of_the_rate_per_second": {"r²SCAN": 0.1, "HSE06": 0.3, "DD-PBE0": 0.4, "HISS": 0.5, "HSE06, relaxed": 0.2}, "range_in_decades": 0.3}, "400 °C": {"prefactor_THz": 46.0, "log10_of_the_rate_per_second": {"r²SCAN": 3.2, "HSE06": 3.3, "DD-PBE0": 3.4, "HISS": 3.4, "HSE06, relaxed": 3.3}, "range_in_decades": 0.3}}}]}, {"charge": "0", "start": {"vacant_O_site_in_the_perfect_film": {"its_metals_(and_how_many_O_each_has)": "Ga at 1.84 Å (4 O), Ga at 1.90 Å (5 O), Ga at 1.98 Å (6 O)", "Bader_charge_e": -1.32, "electron's_potential_energy_over_the_mean_at_O_eV": 0.18}, "trapped_electrons": {"of_the_highest_filled_level": "Ga with 3 O has 18% (and gains 0.65 e), Ga with 3 O has 17% (and gains 0.60 e)", "closest_of_those_metals": "Ga–Ga at 2.57 Å, against 3.36 in the perfect film"}}, "search": "14 relaxations at neighbouring places, 17 NEBs and 17 saddles", "ionising": "It can give electrons to the conduction band. In r²SCAN the lowest such way found has its top 1.07 eV over the start. That is only an upper bound, and has no rate, since the band lies well over its true edge at this k-point. That way is lower than any hop that was found at this charge, so in r²SCAN it would probably ionise first.", "hops": [{"hop": "the vacancy moves", "saddles_on_the_way": 2, "at_the_highest": "a rearrangement on the way", "film's_change": {"furthest_move": "O by 3.15 Å", "move_over_0.5_Å": "3 O, 2 Ga and 1 In", "bonds_broken": "3 In–O and 4 Ga–O", "bonds_made": "1 In–O and 4 Ga–O"}, "saddle": {"its_unstable_mode_moves_most": "O", "moving_O's_metals": "Ga at 1.85 Å (5 O), Ga at 1.94 Å (5 O), In at 2.43 Å (5 O)", "atoms_within_3.5_Å_of_the_moving_O_xyz": "O 0.00 0.00 0.00; Ga -0.36 0.65 -1.70; Ga 1.07 0.09 1.62; In -2.19 0.34 1.00; O -0.52 0.66 2.40; O -1.40 -1.02 -1.96; Ga 2.32 -0.43 -1.41; O 0.40 2.32 -1.56; O 1.26 -1.87 1.79; Ga 0.13 -2.15 -1.95; O 0.98 -0.15 -2.85; O 2.71 1.00 1.11; O -0.42 -3.22 -0.47; O 1.93 -2.23 -1.54; O -2.92 -1.70 0.73", "imaginary_wavenumber_cm⁻¹": 225}, "end": {"trapped_electrons": {"of_the_highest_filled_level": "In with 4 O has 21% (and gains 0.66 e), Ga with 4 O has 18% (and gains 0.55 e)", "closest_of_those_metals": "In–Ga at 2.67 Å, against 3.44 in the perfect film"}, "metals_about_the_emptied_site": "In2Ga2"}, "end_over_the_start_eV": {"r²SCAN": 0.05, "HSE06": -0.07, "DD-PBE0": -0.09, "HISS": -0.1, "HSE06, relaxed": -0.07}, "barrier_eV": {"r²SCAN": 2.57, "HSE06": 2.85, "DD-PBE0": 3.1, "HISS": 3.38, "HSE06, relaxed": 2.81}, "barrier's_range_across_methods": {"eV": 0.81, "percent_of_their_mean": 28}, "zero-point_change_eV": -0.05, "rates": {"100 °C": {"prefactor_THz": 1700.0, "log10_of_the_rate_per_second": {"DD-PBE0": -26.6, "HSE06, relaxed": -22.8}, "range_in_decades": 3.8}, "250 °C": {"prefactor_THz": 1600.0, "log10_of_the_rate_per_second": {"DD-PBE0": -14.6, "HSE06, relaxed": -11.9}, "range_in_decades": 2.7}, "400 °C": {"prefactor_THz": 1600.0, "log10_of_the_rate_per_second": {"DD-PBE0": -8.0, "HSE06, relaxed": -5.9}, "range_in_decades": 2.1}}, "notes": ["At the saddle, in r²SCAN, HSE06 and HISS, the highest filled level lies over the conduction edge or within 0.3 eV of it, so in a larger cell the band may take its electrons.", "At the saddle, in DD-PBE0 and HISS, two electrons are unpaired, though the structure was found without spin.", "At the saddle, the program warns of gap_may_close in HSE06, DD-PBE0 and HISS.", "Its prefactor is unusually large, as the modes are much softer at the saddle. The harmonic rate may be too high, or another of its saddles may limit it."]}]}], "note_on_the_runs": "A run of rough relaxations has up to four, with the time of all and the steps of the longest.", "run_times": ["rough r²SCAN relaxations of a search, in our DFT code, 8 runs (179 atoms): 150 to 1,440 s each on 4 vCPUs (AMD EPYC, Intel Xeon).", "rough r²SCAN bands, with their saddles and descents, in our DFT code, 35 runs (179 atoms): 207 to 4,081 s each on 4 vCPUs (AMD EPYC, Intel Xeon).", "rough r²SCAN bands, with their saddles and descents, in our DFT code, 48 runs (179 atoms): 165 to 2,746 s each on 8 vCPUs (AMD EPYC, AMD EPYC 9755, Intel Xeon).", "a rough r²SCAN saddle and its descents, in our DFT code, 9 runs (179 atoms): 246 to 535 s each on 4 vCPUs (AMD EPYC, AMD EPYC 9755).", "r²SCAN saddle search and single point, in our DFT code, 5 runs (179 atoms): 313 to 717 s each on 8 vCPUs (AMD EPYC, AMD EPYC 9755, Intel Xeon).", "single points in HSE06, DD-PBE0, HISS, with the search for lower states, in our DFT code, 8 runs (179 atoms): 38 to 208 s each on one H100.", "HSE06 saddle search and single point, in our DFT code, 4 runs (179 atoms): 28 to 37 s each on one H100.", "r²SCAN relaxation and single point, in our DFT code, 4 runs (179 atoms): 169 to 356 s each on 8 vCPUs (AMD EPYC, AMD EPYC 9755, Intel Xeon).", "HSE06 relaxation and single point, in our DFT code, 4 runs (179 atoms): 24 to 33 s each on one H100.", "the whole cell's rough r²SCAN force constants, by finite differences, in our DFT code, 7 runs (179 atoms): 184 to 212 s each on one H100.", "single points in r²SCAN, HSE06, DD-PBE0, HISS, with the search for lower states, in our DFT code, 2 runs (179 atoms): 43 to 45 s each on one H100."]}